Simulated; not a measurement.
{"series": "Wet etching by H₂O₂ with NH₃, as an oxidant, with 3 further water molecules: SiH–SiH₃, with SiH₃ or OSiH₃ on the centre", "what_changes": "the number of OSiH₃ groups on the centre", "about": "These values are gathered from the members' own records, and the series may have further members that aren't given here. A pair of members is compared in the methods that have both. The methods disagree on it if two put it in opposite orders, each by more than any stated margin, and it's otherwise too close to tell if one is within that margin. Signs are counted likewise. A percentage is null where the mean size is within the margin. Agreement between methods doesn't show that they're right.", "quantities": [{"quantity": "the free-energy barrier at 25 °C, in kJ/mol, as the largest rise from the separate reactants, their complex or an intermediate", "methods_and_checks": ["Each cluster is a free molecule, whose name gives the bond that breaks after a dash, or as atoms 1 and 2 of its SMILES, and one step's rate isn't a film's etch rate. The functionals' values are def2-TZVPD single points by PySCF 2.15.1, in SMD water unless another continuum is named, on B3LYP-D4's structures, which a learned potential proposed, and with B3LYP-D4's vibrations. Any CCSD(T) is Psi4 1.11's DLPNO, with MP2's correction to the basis limit and ωB97M-V's solvation. The separate reactants are the cluster alone, and the etchant with its waters, each at 1 mol/L but for water, which is pure. Every method's barrier is along the path whose top is the lowest found by ωB97M-V, though it may start from a minimum beside that path, and every method's highest free energy is on that same path, which needn't be the lowest by the other methods. These calculations missed their check against measurements. ωB97M-V's barriers are 13 kJ/mol (17%) off on average for molecules in water, and order 49 of 53 clearly different pairs rightly, but its differences are about as far off as the measured ones are large. Against films' etch rates it's 27 kJ/mol (30%) off for Si, Ge and their compounds, and 44 (54%) too low for metals' oxides. It orders only 24 of 35 clear pairs of films rightly, and wrongly makes nitride faster than silica in dilute HF, and Ge slower than Si in H₂O₂.", "In our oxidations by peroxides, ωB97M-V is on average 14 kJ/mol (about 12% of the barrier) above CCSD(T) at 100 highest saddles whose O–O is over 1.7 Å, by up to 49, but on average level with it at 292 shorter ones. So a barrier with a long O–O is probably too high, and its choice between two mechanisms with unlike O–O lengths is unreliable.", "The products' complex is the lowest oxidised form that was found, which may lie further steps beyond the last saddle.", "The etchant's parts start together, and the cost of bringing them together from a dilute bath is left out."], "members": [{"member": "SiH(SiH₃)₂–SiH₃", "note": "Oxidation in several steps. Its zero leaves out the coming together of NH₃ and H₂O₂ from a dilute bath, whose free energy is +3 kJ/mol by ωB97M-V at 1 mol/L, from three waters round each.", "ωB97M-V": 87.3, "PBE0-D3(BJ)": 77.0, "r²SCAN-D4": 51.4, "LC-ωPBE-D3(BJ)": 114.4, "ωB97M-V in C-PCM": 94.0}, {"member": "SiH(OSiH₃)(SiH₃)–SiH₃", "note": "Oxidation in several steps. Its zero leaves out the coming together of NH₃ and H₂O₂ from a dilute bath, whose free energy is +3 kJ/mol by ωB97M-V at 1 mol/L, from three waters round each.", "ωB97M-V": 48.5, "PBE0-D3(BJ)": 40.1, "r²SCAN-D4": 31.8, "LC-ωPBE-D3(BJ)": 68.9, "ωB97M-V in C-PCM": 55.9}, {"member": "SiH(OSiH₃)₂–SiH₃", "note": "Oxidation in several steps. Its zero leaves out the coming together of NH₃ and H₂O₂ from a dilute bath, whose free energy is +3 kJ/mol by ωB97M-V at 1 mol/L, from three waters round each. Its record lists a doubt.", "ωB97M-V": 57.4, "LC-ωPBE-D3(BJ)": 75.8}]}, {"quantity": "the path's highest free energy above the separate reactants at 25 °C, in kJ/mol", "methods_and_checks": ["Each cluster is a free molecule, whose name gives the bond that breaks after a dash, or as atoms 1 and 2 of its SMILES, and one step's rate isn't a film's etch rate. The functionals' values are def2-TZVPD single points by PySCF 2.15.1, in SMD water unless another continuum is named, on B3LYP-D4's structures, which a learned potential proposed, and with B3LYP-D4's vibrations. Any CCSD(T) is Psi4 1.11's DLPNO, with MP2's correction to the basis limit and ωB97M-V's solvation. The separate reactants are the cluster alone, and the etchant with its waters, each at 1 mol/L but for water, which is pure. Every method's barrier is along the path whose top is the lowest found by ωB97M-V, though it may start from a minimum beside that path, and every method's highest free energy is on that same path, which needn't be the lowest by the other methods. These calculations missed their check against measurements. ωB97M-V's barriers are 13 kJ/mol (17%) off on average for molecules in water, and order 49 of 53 clearly different pairs rightly, but its differences are about as far off as the measured ones are large. Against films' etch rates it's 27 kJ/mol (30%) off for Si, Ge and their compounds, and 44 (54%) too low for metals' oxides. It orders only 24 of 35 clear pairs of films rightly, and wrongly makes nitride faster than silica in dilute HF, and Ge slower than Si in H₂O₂.", "In our oxidations by peroxides, ωB97M-V is on average 14 kJ/mol (about 12% of the barrier) above CCSD(T) at 100 highest saddles whose O–O is over 1.7 Å, by up to 49, but on average level with it at 292 shorter ones. So a barrier with a long O–O is probably too high, and its choice between two mechanisms with unlike O–O lengths is unreliable.", "The products' complex is the lowest oxidised form that was found, which may lie further steps beyond the last saddle.", "The etchant's parts start together, and the cost of bringing them together from a dilute bath is left out."], "members": [{"member": "SiH(SiH₃)₂–SiH₃", "ωB97M-V": 87.3, "PBE0-D3(BJ)": 77.0, "r²SCAN-D4": 51.4, "LC-ωPBE-D3(BJ)": 114.4, "ωB97M-V in C-PCM": 94.0}, {"member": "SiH(OSiH₃)(SiH₃)–SiH₃", "ωB97M-V": 48.5, "PBE0-D3(BJ)": 40.1, "r²SCAN-D4": 31.8, "LC-ωPBE-D3(BJ)": 68.9, "ωB97M-V in C-PCM": 55.9}, {"member": "SiH(OSiH₃)₂–SiH₃", "ωB97M-V": 57.4, "LC-ωPBE-D3(BJ)": 75.8}]}]}